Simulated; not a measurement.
{"formula": "KCmNb6Cl18", "space_group": "R3", "property": "magnetic ground state among collinear orders", "method": {"name": "r²SCAN+rVV10", "program": "dft", "known_error": "On compounds of Ce, Yb and the actinides in our tests, it told rightly whether a magnet has a net moment or is an antiferromagnet in 29 of 41, and gave moments to 30 of 43 that have no magnetic order."}, "notes": ["The moments are spins alone, and a site's is that within a sphere whose radius is about 0.4 of its atom's shortest bond.", "The values with spin–orbit coupling rest on a further run, with no atom moved and the spins started along c. All the others leave it out.", "Nearly all the compounds of Cm from which the hull is built are copies of like elements' compounds, so a missing competing phase is likelier than usual.", "The gap of a halide in r²SCAN+rVV10 is typically 25 to 35% too narrow, by our tests."], "caution": "Some of these results are doubtful; see the notes after them.", "structure": {"cell": {"a": 9.261, "c": 25.539}, "sites": [["K", "3a", 0, 0, 0.0003], ["Cm", "3a", 0, 0, 0.2775], ["Nb", "9b", 0.0364, 0.1967, 0.8253], ["Nb", "9b", 0.1742, 0.7044, 0.3993], ["Cl", "9b", 0.0371, 0.2562, 0.2183], ["Cl", "9b", 0.0441, 0.2321, 0.6688], ["Cl", "9b", 0.0593, 0.2456, 0.446], ["Cl", "9b", 0.1157, 0.7078, 0.0063], ["Cl", "9b", 0.147, 0.725, 0.7784], ["Cl", "9b", 0.145, 0.7101, 0.5558]], "relaxed_in": "r²SCAN+rVV10", "starting_structure": "a guess, made by putting other elements into another crystal's structure, with its cell estimated from like compounds, by learned potentials and a fit to DFT's volumes"}, "values": {"magnetic_order": "ferromagnetic", "kind_of_order_is_decided_in_this_method": false, "net_moment_μB_per_formula_unit": 7.0, "magnetisation_T": 0.13, "site_moments_μB": {"Cm": 6.66}, "with_spin_orbit": {"sizes_of_spin_moments_μB": {"Cm": 6.49}, "net_spin_moment_μB_per_formula_unit": 6.83}, "without_it_on_the_same_k_points": {"sizes_of_spin_moments_μB": {"Cm": 6.66}, "net_spin_moment_μB_per_formula_unit": 7.0}}, "ground_state": {"method": "r²SCAN+rVV10", "program": "dft", "energy_above_hull_meV_per_atom": 0}, "notes_on_the_results": {"notes": ["The magnetic order is undecided, since the lowest states are too close to rank with confidence. One of them has opposed spins and no net moment, and the values are for another. The spins lie 9.3 Å or more apart and hardly couple, so they would be paramagnetic at all but the lowest temperatures.", "This is the lowest state found from four collinear starts. With the full k-points, and relaxed only where that promised a gain, the best other state, in which the share of Cm–Cm pairs that are opposed is 2/3 at 9.26 Å and 1/3 at 10.05 Å, lies within 0.1 meV per Cm of it."]}}